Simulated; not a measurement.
{"formula": "V2Te", "space_group": "P4/nmm", "property": "altermagnetism and spin splitting", "method": {"name": "r²SCAN+rVV10", "program": "dft", "known_error": "Its classing of a given order agreed with a second analysis for all 137 antiferromagnets in our tests, so it is as sure as the calculated order and structure."}, "notes": ["In the calculated order, spins are opposed in all of the V1–V2 pairs at 2.64 Å and in none of the V1–V1 pairs at 2.69 Å. An element's sites are numbered as they come in the structure. The real crystal's pattern can be another.", "The values leave out spin–orbit coupling.", "The remaining notes are on the crystal's structure and ground state.", "r²SCAN+rVV10 can give a metal moments that are too large, or that the real one lacks, and can choose the wrong order."], "caution": "The crystal's structure or ground state is in some doubt; see the notes after the results.", "structure": {"origin_choice": 2, "cell": {"a": 3.237, "c": 10.495}, "sites": [["V", "2c", 0.25, 0.25, 0.0676], ["V", "2c", 0.25, 0.25, 0.8073], ["Te", "2c", 0.25, 0.25, 0.3388]], "relaxed_in": "r²SCAN+rVV10", "starting_structure": "a guess, made by putting other elements into a structure that a learned potential had relaxed, and scaling its cell"}, "values": {"is_altermagnet": false, "largest_spin_moment_within_a_sphere_μB": 0.94}, "ground_state": {"method": "r²SCAN+rVV10", "program": "dft", "energy_above_hull_meV_per_atom": 221, "magnetic_order": "antiferromagnetic", "kind_of_order_is_decided_in_this_method": false}, "notes_on_the_results": {"notes": ["It isn't an altermagnet, since a translation takes one spin's atoms to the other's, which makes the two spins' bands the same at every k-point. None of the orders that were searched is one.", "The remaining notes are on the crystal's structure and ground state.", "The magnetic order is undecided, since the lowest states are too close to rank with confidence."]}}